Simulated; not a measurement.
{"property": "nucleation of a metal on a surface: a small cluster, flat against heaped", "metal": "Pd", "atoms": 6, "substrate": "bare rutile TiO₂(110)", "series": ["Pd clusters on bare rutile TiO₂(110), by the number of atoms", "Clusters of 6 atoms on bare rutile TiO₂(110), by the metal", "Clusters of 6 Pd atoms, by the substrate"], "slab": "The slab was cut from the bulk crystal, with 3 trilayers, of which the lowest is held. Its back has split water, which stands in for the crystal below. Its cell has 126 atoms. Binding on this face swings with the number of layers. The slab's highest filled level lies in its lower half, about 0.3 eV inside the upper half's gap.", "method": "Plane-wave PAW DFT, with a dipole correction, a 2×2 k-mesh and 0.03 eV of Gaussian smearing, from which the energies are extrapolated to none. r²SCAN+rVV10 (cutoff 570 eV) chose the structures. PBEsol (510 eV) and rev-vdW-DF2 (510 eV) relaxed those again wherever they give a value, with no wider search. All are on r²SCAN+rVV10's lattice. HSE06+D3(BJ) (510 eV) gives single points on r²SCAN+rVV10's structures. In the DFT code each final energy had a search for lower electronic states with collinear spins, which doesn't try every magnetic order. There is no spin–orbit, zero-point or thermal term, and no vibrations were calculated. The free atom is in each method's lowest state, which needn't be the real atom's.", "search": "The learned potentials PET-MAD-S v1.6.0 and PET-OMat-S v1.0.0 (with D3) and a third one relaxed 490 random, grown and altered starts, and any that split or came within 4.3 Å of its periodic image was dropped. r²SCAN+rVV10 at 450 eV on a 1×1 k-mesh shifted off Γ began to relax 23 of their low structures, and went on with 8, of which 3 had the full settings. A potential also chose some of the relaxations' steps, but every structure here ends on DFT's own forces (at most 0.06 eV/Å, or 0.08 in the other relaxed methods).", "definitions": "A cluster is heaped if an atom sits on top of others, or stands over 1.2 Å above one and clearly further from the slab, so an upright one counts. Any other is called flat, and can be tilted, puckered or even three-dimensional. Either may be a saddle. One under which a bond of the slab has parted counts apart, as reacted. Reactions, alloying and defects weren't searched for. But for their difference, the energies are of the lower of flat and heaped, and a positive binding is a gain.", "known_errors": "This method missed our own marks against measurements. In r²SCAN+rVV10, dimers' binding on metals had a median error of 47% (0.09 eV; always guessing the measured median gives 34%), too strong in 6 of 14, with the right sign in 10 of 11 changes over 0.1 eV. Lone atoms' binding, nearly all on metals, had a median error of 26% (0.53 eV; always guessing the measured median gives 15%), too strong in 21 of 26, with the right sign in 48 of 62 changes over 0.1 eV. Whether the flat cluster of six is the lower gave the observed wetting in 50 of 59 pairs, and wrongly said 'wets' in 9 and 'does not wet' in 0, while guessing that metals alone are wetted gets 50. No nitride, silica or passivated face was among these. A search of twice the effort from another seed, on 25 random pairs of this sort, ended over 0.1 eV lower for 8 of 129 structures and as much higher for 1 (by at most 1.2 eV, or 11% of that one's binding against free atoms). It found 6 forms that the first hadn't, and missed 3. With a denser mesh (and a metal one layer thicker) or a wider sheet, the binding per atom of 12 clusters of four against free atoms moved by at most 0.09 eV (2%). Heaped less flat moved by at most 0.11 eV (10% of its mean size), but for one case whose new search missed the lowest heap, by 2.0 eV.", "doubts": ["Bulk Pd is magnetic in r²SCAN+rVV10, which the real metal isn't."], "energies_eV": {"heaped less flat, for the whole cluster (positive if flat is lower)": {"r²SCAN+rVV10": -0.59, "PBEsol": -0.72, "rev-vdW-DF2": -0.63, "HSE06+D3(BJ)": -0.82}, "binding per atom, against lone adatoms": {"r²SCAN+rVV10": 0.99, "PBEsol": 1.1, "rev-vdW-DF2": 0.98, "HSE06+D3(BJ)": 0.73}, "binding of the last atom, against a lone adatom": {"r²SCAN+rVV10": 0.75, "PBEsol": 1.02, "rev-vdW-DF2": 0.91}, "energy per atom over the bulk metal": {"r²SCAN+rVV10": 1.45, "PBEsol": 1.48, "rev-vdW-DF2": 1.37}, "binding per atom, against free atoms": {"r²SCAN+rVV10": 2.99, "PBEsol": 2.96, "rev-vdW-DF2": 2.65, "HSE06+D3(BJ)": 2.34}, "binding against two clusters, of 4 and 2 atoms": {"r²SCAN+rVV10": 1.79, "PBEsol": 1.97, "rev-vdW-DF2": 1.82, "HSE06+D3(BJ)": 1.5}, "binding against two clusters, of 3 and 3 atoms": {"r²SCAN+rVV10": 1.94, "PBEsol": 2.49, "rev-vdW-DF2": 2.27}}, "agreement_on_the_sign": {"heaped less flat, for the whole cluster (positive if flat is lower)": "all 4 methods agree", "binding per atom, against lone adatoms": "all 4 methods agree"}, "structures_in_r²SCAN+rVV10": {"surface_cell_ang": [[10.97, 0.0], [3.31, 10.46]], "flat": {"shape": "planar", "raised_atoms": 0, "distances_between_neighbours_ang": [2.5, 2.51, 2.53, 2.54, 2.55, 2.57, 2.58], "each_atom's_nearest_in_the_slab_ang": ["O 2.19", "O 2.17", "O 2.16", "O 2.20", "O 2.17", "O 2.22"], "heights_over_the_clean_slab's_highest_atom_but_H_ang": [1.04, 1.06, 1.04, 1.08, 1.33, 0.93], "largest_move_of_a_slab_atom_but_H_ang": 0.37, "bader_charge_e": 0.69, "atoms'_Hirshfeld_moments_muB": [0.0, 0.0, 0.0, 0.0, 0.0, 0.0], "moment_of_the_cell_muB": 0.0, "highest_filled_and_lowest_empty_level_on_the_mesh_from_the_vacuum_eV": [-5.24, -4.7], "binding_within_the_cluster_lifted_off_and_frozen_eV": 10.6, "binding_of_that_frozen_cluster_to_the_slab_eV": 6.77, "distance_to_its_periodic_image_ang": 5.4, "atoms_from_its_middle_ang": ["Pd 0.71 -1.07 -0.04", "Pd 2.81 0.38 -0.02", "Pd -0.68 1.01 -0.04", "Pd 1.38 2.48 0.00", "Pd -2.79 -0.32 0.25", "Pd -1.44 -2.48 -0.15"], "nearest_slab_atoms_ang": ["O -1.86 2.47 -1.10", "O -4.20 0.68 -1.05", "O 4.23 -0.89 -1.07", "O 1.85 -2.61 -1.10", "O 0.52 4.18 -1.09", "O -0.56 -4.29 -1.08", "Ti -2.36 -1.82 -2.45", "Ti 2.37 1.63 -2.24", "Ti 0.01 -0.11 -2.37", "O -0.42 -1.99 -2.56", "O 1.94 -0.25 -2.53", "O 0.45 1.79 -2.48", "O -1.95 0.02 -2.40", "O -2.90 -3.76 -2.23", "O 2.90 3.56 -2.17", "O 4.37 1.56 -2.19", "Ti 3.12 -1.85 -2.26", "Ti 0.73 -3.59 -2.25", "Ti -3.14 1.69 -2.24", "O -4.33 -1.75 -2.19", "Ti -0.72 3.42 -2.27"]}, "heaped": {"shape": "three-dimensional", "raised_atoms": 1, "distances_between_neighbours_ang": [2.48, 2.49, 2.54, 2.58, 2.62, 2.64, 2.69, 2.69, 2.75, 2.95], "each_atom's_nearest_in_the_slab_ang": ["O 2.02", "Ti 4.31", "O 2.21, O 2.50", "O 2.26", "O 2.15", "O 2.18, Ti 2.48"], "heights_over_the_clean_slab's_highest_atom_but_H_ang": [1.19, 2.82, 0.88, 1.02, 1.19, 1.0], "largest_move_of_a_slab_atom_but_H_ang": 0.37, "bader_charge_e": 0.61, "atoms'_Hirshfeld_moments_muB": [0.0, 0.0, 0.0, 0.0, 0.0, 0.0], "moment_of_the_cell_muB": 0.0, "highest_filled_and_lowest_empty_level_on_the_mesh_from_the_vacuum_eV": [-4.95, -4.43], "binding_within_the_cluster_lifted_off_and_frozen_eV": 11.7, "binding_of_that_frozen_cluster_to_the_slab_eV": 6.26, "distance_to_its_periodic_image_ang": 5.9, "atoms_from_its_middle_ang": ["Pd 0.50 -1.28 -0.16", "Pd 0.10 0.55 1.47", "Pd -1.64 0.32 -0.47", "Pd -1.79 -2.36 -0.33", "Pd 2.32 0.43 -0.16", "Pd 0.51 2.34 -0.35"], "nearest_slab_atoms_ang": ["O 1.25 -2.67 -1.41", "O 3.57 -0.86 -1.35", "O -0.12 4.16 -1.36", "O -2.62 0.00 -2.43", "O -1.20 -4.28 -1.35", "Ti 1.71 1.68 -2.42", "O -2.51 2.48 -1.37", "Ti -0.55 -0.15 -2.73", "O -0.22 1.78 -2.77", "O -1.07 -1.99 -2.84", "Ti -3.02 -1.83 -2.77", "O 1.31 -0.22 -2.75", "O 3.69 1.58 -2.50", "O 2.25 3.58 -2.45", "Ti -1.38 3.35 -2.52", "O -3.53 -3.71 -2.45", "Ti 0.08 -3.62 -2.54", "Ti 2.53 -1.85 -2.57", "Ti -3.79 1.68 -2.46"]}}, "states_in_HSE06+D3(BJ)": {"flat": {"moment_of_the_cell_muB": 0.0, "highest_filled_and_lowest_empty_level_on_the_mesh_from_the_vacuum_eV": [-5.58, -4.41]}, "heaped": {"moment_of_the_cell_muB": 0.0, "highest_filled_and_lowest_empty_level_on_the_mesh_from_the_vacuum_eV": [-5.39, -4.03]}, "clean slab": {"band_edges_from_the_vacuum_on_a_2x2_mesh_through_Gamma_eV": [-8.27, -4.88]}, "D3's_part_of_heaped_less_flat_which_can_jump_with_coordination_eV": 0.21}, "lone_adatom": {"binding_against_the_free_atom_eV": {"r²SCAN+rVV10": 2.0, "PBEsol": 1.86, "rev-vdW-DF2": 1.67, "HSE06+D3(BJ)": 1.61}, "in_r²SCAN+rVV10": {"each_atom's_nearest_in_the_slab_ang": ["O 2.21, Ti 2.38"], "heights_over_the_clean_slab's_highest_atom_but_H_ang": [0.85], "largest_move_of_a_slab_atom_but_H_ang": 0.19, "bader_charge_e": 0.28, "atoms'_Hirshfeld_moments_muB": [0.0], "moment_of_the_cell_muB": 0.0, "highest_filled_and_lowest_empty_level_on_the_mesh_from_the_vacuum_eV": [-5.93, -4.66]}}, "free_atom's_unpaired_electrons": {"r²SCAN+rVV10": 0.0, "PBEsol": 0.0, "rev-vdW-DF2": 0.0, "HSE06+D3(BJ)": 0.0}, "bulk_metal_cohesive_energy_eV": {"r²SCAN+rVV10": 4.44, "PBEsol": 4.44, "rev-vdW-DF2": 4.02}, "clean_slab_in_r²SCAN+rVV10": {"band_edges_from_the_vacuum_on_a_2x2_mesh_through_Gamma_eV": [-7.53, -5.3]}, "other_runs": "Those of the lone adatom, the clean slab and the other references are in this pair's record of two atoms, and each smaller cluster's in its own.", "run_times": ["relaxations with a learned potential, and not DFT, 5 runs (132 atoms): 2 to 46 s each on one shared H100.", "search for a cluster's structures on the learned potential PET-MAD-S v1.6.0 (132 atoms): 1,139 s on 8 vCPUs (AMD EPYC).", "search for a cluster's structures on the learned potential PET-OMat-S v1.0.0 (132 atoms): 1,029 s on 8 vCPUs (AMD EPYC).", "r²SCAN+rVV10 points of a first look at a cluster, in the DFT code, 10 runs (132 atoms): 12 to 22 s each on one H100.", "r²SCAN+rVV10 points of a first look at a cluster (first steps chosen on PET-OMat-S v1.0.0, corrected to them), in the DFT code, 6 runs (132 atoms): 22 to 47 s each on one H100.", "r²SCAN+rVV10 points of a first look at a cluster (first steps chosen on PET-MAD-S v1.6.0, corrected to them), in the DFT code, 7 runs (132 atoms): 23 to 26 s each on one H100.", "r²SCAN+rVV10 points that relax a cluster (first steps chosen on PET-OMat-S v1.0.0, corrected to them), in the DFT code, 2 runs (132 atoms): 21 to 38 s each on one H100.", "r²SCAN+rVV10 points that relax a cluster, in the DFT code, 3 runs (132 atoms): 13 to 22 s each on one H100.", "r²SCAN+rVV10 points that relax a cluster (first steps chosen on PET-MAD-S v1.6.0, corrected to them), in the DFT code, 3 runs (132 atoms): 38 to 92 s each on one H100.", "r²SCAN+rVV10 points that relax a cluster, with the search for lower states, in the DFT code (132 atoms): 50 s on one H100.", "r²SCAN+rVV10 points that relax a cluster, with the search for lower states (first steps chosen on PET-OMat-S v1.0.0, corrected to them), in the DFT code, 2 runs (132 atoms): 52 to 79 s each on one H100.", "PBEsol points that relax a cluster, with the search for lower states, in the DFT code (132 atoms): 32 s on one H100.", "rev-vdW-DF2 points that relax a cluster, with the search for lower states, in the DFT code (132 atoms): 28 s on one H100.", "HSE06+D3(BJ) single point of a cluster on its slab, with the search for lower states, in the DFT code, 2 runs (132 atoms): 229 to 250 s each on one H100.", "r²SCAN+rVV10 single points of a cluster lifted off its slab, with the search for lower states, in the DFT code, 2 runs (6 atoms): 15 to 19 s each on one H100.", "PBEsol points that relax a cluster, with the search for lower states (first steps chosen on PET-OMat-S v1.0.0, corrected to them), in the DFT code (132 atoms): 46 s on one H100.", "rev-vdW-DF2 points that relax a cluster, with the search for lower states (first steps chosen on PET-OMat-S v1.0.0, corrected to them), in the DFT code (132 atoms): 41 s on one H100."]}